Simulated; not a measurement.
{"subject": "Segregation of Re to the Σ13 (431)[-111] symmetric tilt boundary of Mo (bcc)", "series": ["Guests at the Σ13 (431)[-111] symmetric tilt boundary of Mo (bcc), in which the guest changes", "Re at the grain boundaries of Mo (bcc), in which the boundary changes", "Re at the Σ13 (431)[-111] symmetric tilt boundary of bcc metals, in which the host changes"], "method": "Plane-wave PAW r²SCAN, at a cutoff of 450 eV, with no spin–orbit coupling, zero-point energy or entropy. The periodic cell has 160 sites and one guest for every 1.01 nm² of the boundary, 10.3 Å from its images. Its size is fixed, and its second boundary, whose atoms are held, is 12.6 Å away. The learned potential PET-MAD proposed forms at the boundary from 21 starts. r²SCAN relaxed 6 of those forms, mostly the likeliest to be lowest. The perfect crystal, in a cell of 128 sites, was searched likewise. The starts had the guest both on sites and in holes, and an atom that it replaces goes to the perfect crystal. A guest beside a vacancy wasn't tried, and a large one may lie lower there. Relaxations ran to 0.015 eV/Å, looser than the program's default, on 4 k-points with a Gaussian smearing of 0.25 eV. Each energy is a single point on 24 k-points, at a smearing of 0.15 eV, with a search for lower electronic states, extrapolated to no smearing. In those the program solves a few k-points and interpolates to the rest, which isn't its default, and the search's trials take a coarser mesh. The other cells' meshes are about as dense. The other methods are such single points on r²SCAN's lowest structures, scaled to their own volume of Mo: PBEsol (330 eV, lengths × 0.9932) and RPBE (330 eV, lengths × 1.008). Neighbours are an element's atoms up to 1.25 times as far as its nearest. A segregation energy is a form's energy less that of the guest's lowest form in the perfect crystal, so a negative one means that the boundary binds it. Whether the guest would dissolve or precipitate isn't tested.", "known_errors": "In our tests on 14 cases in metals, twice the area moved the lowest segregation energy by 0.04 eV on average (6% of the mean size, and at most 0.20 eV), and the change in the work of separation by 0.05 eV on average (5% of the mean size, and at most 0.39 eV). Harder searches on other potentials found a form over 0.05 eV lower, in the bulk or at the boundary, in none of 40 random cases, and on the faces in 1 of 40.", "lab_check": "This sort missed its lab check, of segregation energies in metals. Differences between guests' enthalpies in one metal were off by 0.43 eV, or 139% of their measured size. The median of three of our higher-energy boundaries stood for a polycrystal. Ours is the lowest site's energy at 0 K, while a measurement is made hot, and averages over many sites.", "clean_boundary": {"method": "r²SCAN", "crystal": "bcc", "sigma": 13, "disorientation_deg": 27.8, "energy_J_m2": 1.931, "excess_volume_A": 0.25, "work_of_separation_J_m2": 4.53, "roomiest_hole_radius_A": 2.06, "roomiest_hole_radius_in_the_bulk_A": 1.76, "repeat_in_coincidence_cells": 1, "found_by": "A search of 2,399 trials on interatomic potentials, ranked by the learned PET-MAD, varied the grains' slide, the boundary's number of atoms and its repeat, at the crystal's composition. r²SCAN relaxed the lowest candidates, and this is the lowest of those that ended soundly, or the simplest that ties with it."}, "in_the_perfect_crystal": [{"form": "in place of Mo", "r²SCAN": {"site_without_the_guest": {"neighbours": "14 Mo at a mean 2.91 Å", "Voronoi_volume_A3": 15.6}, "guest_to_neighbours_A": {"Mo": [2.72, 2.72, 2.72, 2.73, 2.73, 2.73, 2.73, 2.73, 3.14, 3.14, 3.14, 3.14, 3.14, 3.14]}, "guest_Voronoi_volume_A3": 15.6, "largest_move_of_the_host_A": 0.01, "guest_Bader_charge_e": -0.83}}], "at_the_boundary": [{"form": "in place of Mo, 0.6 Å from the plane (the tightest site)", "such_places_per_nm2": 7.9, "r²SCAN": {"site_without_the_guest": {"neighbours": "10 Mo at a mean 2.78 Å", "Voronoi_volume_A3": 15.5}, "guest_to_neighbours_A": {"Mo": [2.5, 2.53, 2.65, 2.67, 2.72, 2.73, 2.83, 2.99, 2.99, 3.08]}, "guest_Voronoi_volume_A3": 15.4, "largest_move_of_the_host_A": 0.04, "guest_Bader_charge_e": -0.91, "segregation_energy_eV": -0.36}}, {"form": "in place of Mo, 2.3 Å from the plane", "such_places_per_nm2": 7.9, "r²SCAN": {"site_without_the_guest": {"neighbours": "11 Mo at a mean 2.84 Å", "Voronoi_volume_A3": 16.2}, "guest_to_neighbours_A": {"Mo": [2.54, 2.67, 2.68, 2.68, 2.72, 2.73, 2.77, 2.99, 3.08, 3.09, 3.12]}, "guest_Voronoi_volume_A3": 16.0, "largest_move_of_the_host_A": 0.04, "guest_Bader_charge_e": -0.77, "segregation_energy_eV": -0.13}}, {"form": "in place of Mo, 1.7 Å from the plane", "such_places_per_nm2": 7.9, "r²SCAN": {"site_without_the_guest": {"neighbours": "9 Mo at a mean 2.78 Å", "Voronoi_volume_A3": 16.4}, "guest_to_neighbours_A": {"Mo": [2.5, 2.64, 2.67, 2.68, 2.73, 2.73, 2.87, 3.0, 3.06]}, "guest_Voronoi_volume_A3": 16.2, "largest_move_of_the_host_A": 0.04, "guest_Bader_charge_e": -0.76, "segregation_energy_eV": -0.08}}, {"form": "in place of Mo, 2.9 Å from the plane", "such_places_per_nm2": 7.9, "r²SCAN": {"site_without_the_guest": {"neighbours": "14 Mo at a mean 2.90 Å", "Voronoi_volume_A3": 15.5}, "guest_to_neighbours_A": {"Mo": [2.64, 2.68, 2.69, 2.72, 2.72, 2.73, 2.78, 2.82, 3.0, 3.1, 3.12, 3.16, 3.18, 3.18]}, "guest_Voronoi_volume_A3": 15.4, "largest_move_of_the_host_A": 0.03, "guest_Bader_charge_e": -0.78, "segregation_energy_eV": -0.08}}, {"form": "in place of Mo, 3.5 Å from the plane", "such_places_per_nm2": 7.9, "r²SCAN": {"site_without_the_guest": {"neighbours": "14 Mo at a mean 2.92 Å", "Voronoi_volume_A3": 15.9}, "guest_to_neighbours_A": {"Mo": [2.65, 2.72, 2.72, 2.73, 2.76, 2.77, 2.78, 2.8, 3.07, 3.12, 3.15, 3.16, 3.18, 3.2]}, "guest_Voronoi_volume_A3": 15.8, "largest_move_of_the_host_A": 0.04, "guest_Bader_charge_e": -0.81, "segregation_energy_eV": -0.05}}, {"form": "in place of Mo, 0.9 Å from the plane (the roomiest site)", "such_places_per_nm2": 7.9, "r²SCAN": {"site_without_the_guest": {"neighbours": "12 Mo at a mean 2.95 Å", "Voronoi_volume_A3": 17.7}, "guest_to_neighbours_A": {"Mo": [2.68, 2.72, 2.72, 2.73, 2.78, 2.81, 2.82, 2.98, 3.15, 3.16, 3.25, 3.29]}, "guest_Voronoi_volume_A3": 17.4, "largest_move_of_the_host_A": 0.07, "guest_Bader_charge_e": -0.66, "segregation_energy_eV": 0.11}}], "lowest_form": {"segregation_energy_eV": {"r²SCAN": -0.36, "PBEsol": -0.34, "RPBE": -0.34}, "agreement": "The methods agree on the sign. In r²SCAN, PBEsol and RPBE the boundary binds the guest. They span 0.02 eV, or 6% of the largest."}, "cohesion": {"method": "The cell is parted at the weakest cut that was found for the clean boundary (others may be as weak) by 13 Å of vacuum, with a dipole correction, and relaxed. The change in the work of separation is the guest's energy on the faces less that in its lowest form at the boundary (Rice and Wang's measure), so a positive one strengthens it and a negative one embrittles it. This is ideal brittle parting, with no plasticity, and it matters only as far as the guest gathers there. r²SCAN relaxed 4 of the potential's forms on the faces.", "lab_check": "This sort passed its lab check, of the sign of a guest's effect on cohesion in metals. Most of those measurements are loose, and the size of the change is unchecked.", "with_the_guest_in_its_lowest_form_on_or_just_under_either_face": {"form": "in place of Mo, 1.6 Å beneath the outermost plane of a face, though open to the vacuum", "r²SCAN": {"site_without_the_guest": {"neighbours": "12 Mo at a mean 2.89 Å"}, "guest_to_neighbours_A": {"Mo": [2.6, 2.64, 2.71, 2.72, 2.73, 2.75, 2.77, 3.07, 3.1, 3.12, 3.14, 3.17]}, "largest_move_of_the_host_A": 0.07, "guest_Bader_charge_e": -0.72, "change_in_work_function_eV": 0.0, "segregation_energy_eV": -0.11}, "change_in_work_of_separation_eV_per_guest": {"r²SCAN": 0.26, "PBEsol": 0.24, "RPBE": 0.23}, "at_this_coverage": {"r²SCAN": {"J_m2": 0.04, "percent_of_the_clean_work": 0.9}}, "agreement": "The methods agree on the sign. In r²SCAN, PBEsol and RPBE it raises the work of separation of the boundary. They span 0.03 eV, or 12% of the largest."}, "with_the_guest_left_where_that_cut_finds_it": {"form": "in place of Mo, in the outermost plane of a face", "r²SCAN": {"site_without_the_guest": {"neighbours": "8 Mo at a mean 2.80 Å"}, "guest_to_neighbours_A": {"Mo": [2.47, 2.6, 2.6, 2.68, 2.7, 2.95, 3.04, 3.06]}, "largest_move_of_the_host_A": 0.06, "guest_Bader_charge_e": -0.73, "change_in_work_function_eV": 0.06, "segregation_energy_eV": 0.04}, "change_in_work_of_separation_eV_per_guest": {"r²SCAN": 0.41, "PBEsol": 0.39, "RPBE": 0.36}, "at_this_coverage": {"r²SCAN": {"J_m2": 0.06, "percent_of_the_clean_work": 1.4}}, "agreement": "The methods agree on the sign. In r²SCAN, PBEsol and RPBE it raises the work of this parting, which isn't the easiest. They span 0.05 eV, or 12% of the largest."}}, "structure": {"about": "The lowest form at the boundary, relaxed in r²SCAN, in Å, from the guest outwards. The boundary is normal to z.", "cell": [[10.915, 0.0, 0.0], [-4.548, 9.276, 0.0], [0.0, 0.0, 25.211]], "atoms": "Re 0.00 0.00 0.00; Mo -0.70 -0.54 2.33; Mo 0.79 1.70 -1.70; Mo 0.76 -2.53 -0.26; Mo -1.02 -0.85 -2.31; Mo 2.72 0.00 0.01; Mo -2.73 0.00 0.01; Mo 1.20 2.08 1.50; Mo -1.52 2.08 1.52; Mo 1.70 -0.85 -2.31; Mo -1.93 1.69 -1.70; Mo 2.02 -0.55 2.33; Mo -1.97 -2.54 -0.27; Mo 0.32 -2.95 2.96; Mo -3.43 -0.54 2.34; Mo -0.24 4.10 -1.09; Mo -0.14 0.96 -4.15; Mo 3.51 1.70 -1.70; Mo 0.28 1.32 4.07; Mo 3.49 -2.54 -0.27; Mo -0.17 -3.31 -2.83; Mo -3.75 -0.85 -2.31; Mo 3.94 2.09 1.52; Mo -2.40 -2.95 2.95; Mo 0.45 4.63 1.24; Mo 2.49 4.11 -1.09; Mo -2.44 1.32 4.08; Mo -4.25 2.09 1.52; Mo 2.59 0.96 -4.15; Mo 2.56 -3.31 -2.83; Mo 0.78 -1.55 -4.75; Mo -1.05 3.46 -3.54; Mo 4.43 -0.85 -2.31; Mo 1.21 -1.18 4.78; Mo -2.87 0.95 -4.15; Mo -1.52 -1.19 4.79; Mo 3.05 -2.95 2.95; Mo -2.97 4.10 -1.09; Mo -0.57 3.78 3.56; Mo -2.89 -3.31 -2.83; Mo 1.68 3.47 -3.54; Mo 3.01 1.32 4.07; Mo -4.67 1.69 -1.70; Mo -2.28 4.63 1.24; Mo 4.75 -0.54 2.34; Mo -1.95 -1.55 -4.76; Mo 5.45 0.00 0.01; Mo 2.16 3.78 3.57; Mo 3.18 4.63 1.24; Mo 3.51 -1.55 -4.75; Mo -3.30 3.78 3.57; Mo -3.78 3.46 -3.53; Mo 3.94 -1.18 4.78; Mo -4.25 -1.18 4.78; Mo -0.60 -3.69 5.40; Mo -0.62 0.60 6.59; Mo 0.78 2.73 -6.01; Mo -1.07 0.24 -6.61; Mo -5.18 1.32 4.08; Mo 6.22 -2.54 -0.27; Mo -1.07 -4.03 -5.34; Mo 1.66 0.24 -6.60; Mo -4.68 -1.55 -4.75; Mo 5.29 -3.31 -2.83; Mo 1.23 3.09 6.00; Mo 2.13 -3.69 5.40; Mo -1.95 2.73 -6.01; Mo 1.66 -4.03 -5.34; Mo -1.50 3.09 6.00; Mo -5.01 4.64 1.24; Mo 2.11 0.60 6.59; Mo -5.60 0.96 -4.15; Mo -5.70 4.10 -1.09; Mo 5.78 -2.95 2.95; Mo -3.33 -3.69 5.40; Mo -3.35 0.60 6.59; Mo 3.51 2.73 -6.01; Mo 0.32 -1.91 7.26; Mo -0.15 -2.26 -7.21; Mo -3.80 0.24 -6.60; Mo -2.41 -1.91 7.26; Mo 4.39 0.24 -6.60; Mo -4.23 3.09 6.00; Mo -6.03 3.78 3.57; Mo 2.58 -2.26 -7.21; Mo 4.39 -4.03 -5.34; Mo -2.88 -2.26 -7.21; Mo -4.68 2.73 -6.01; Mo 3.05 -1.91 7.26; Mo 4.86 -3.69 5.40; Mo -6.51 3.46 -3.53; Mo 4.84 0.60 6.59; Mo -0.12 2.01 -8.53; Mo 0.30 2.37 8.45; Mo 1.20 -4.40 7.85; Mo 0.73 -0.45 -9.04; Mo -1.06 4.51 -7.82; Mo -2.43 2.37 8.45; Mo -1.53 -4.40 7.85; Mo 2.60 2.01 -8.53; Mo 1.22 -0.13 9.07; Mo 1.67 4.51 -7.82; Mo -1.51 -0.13 9.07; Mo -2.85 2.01 -8.53; Mo 5.31 -2.26 -7.21; Mo -2.00 -0.45 -9.04; Mo 3.03 2.37 8.45; Mo 5.77 -1.91 7.26; Mo -6.95 3.09 6.00; Mo 3.46 -0.45 -9.04; Mo 7.12 -4.03 -5.34; Mo -3.78 4.51 -7.82; Mo 3.93 -4.40 7.85; Mo 3.95 -0.13 9.07; Mo -4.24 -0.13 9.07; Mo -0.58 -2.63 9.77; Mo -1.08 -3.00 -9.65; Mo -5.16 2.37 8.45; Mo -4.72 -0.45 -9.04; Mo 1.65 -3.00 -9.65; Mo 2.15 -2.63 9.77; Mo -5.58 2.01 -8.53; Mo -3.31 -2.63 9.77; Mo -3.81 -3.00 -9.65; Mo 0.86 3.87 -10.27; Mo 4.38 -3.00 -9.65; Mo -0.62 1.64 10.90; Mo -1.87 3.87 -10.27; Mo -6.51 4.51 -7.82; Mo 1.19 4.18 10.29; Mo 6.66 -4.40 7.85; Mo -1.05 1.24 -11.08; Mo -1.54 4.18 10.29; Mo 2.11 1.64 10.90; Mo 4.88 -2.63 9.77; Mo 1.68 1.24 -11.08; Mo -0.28 -1.31 -11.36; Mo -3.35 1.64 10.90; Mo 0.41 -0.77 11.51; Mo 2.44 -1.31 -11.36; Mo -2.32 -0.77 11.51; Mo -3.78 1.24 -11.08; Mo -3.01 -1.31 -11.36; Mo -4.60 3.87 -10.27; Mo -4.27 4.18 10.29; Mo 3.13 -0.77 11.51; Mo 4.41 1.24 -11.08; Mo 5.17 -1.31 -11.36; Mo -6.08 1.64 10.90; Mo -5.05 -0.77 11.51; Mo 1.22 -3.40 12.33; Mo -1.51 -3.40 12.33; Mo 0.17 3.33 -12.60; Mo -7.00 4.18 10.29; Mo -7.33 3.87 -10.27; Mo -2.56 3.33 -12.60; Mo 2.90 3.33 -12.60; Mo 3.95 -3.40 12.33; Mo -5.29 3.33 -12.60; Mo 6.68 -3.40 12.33"}, "run_times": ["relaxations with the learned potential PET-MAD, which propose the guest's sites, 3 runs (128 to 160 atoms): 66 to 82 s each on 16 vCPUs (AMD EPYC, Intel Xeon).", "r²SCAN relaxation, 12 runs (128 to 160 atoms): 177 to 1,773 s each on 8 vCPUs (AMD EPYC, Intel Xeon).", "r²SCAN single point, with a search for lower electronic states, in the DFT code, 8 runs (128 to 160 atoms): 340 to 2,625 s each on 16 vCPUs (AMD EPYC, Intel Xeon).", "r²SCAN single point, with a search for lower electronic states, in the DFT code, 2 runs (128 to 160 atoms): 40 to 69 s each on one H200.", "PBEsol stresses of the perfect crystal, for its lattice, in the DFT code (1 atoms): 5 s on 16 vCPUs (AMD EPYC).", "PBEsol single point, with a search for lower electronic states, in the DFT code, 3 runs (128 to 160 atoms): 28 to 35 s each on one H100.", "PBEsol single point, with a search for lower electronic states, in the DFT code (128 atoms): 21 s on one H200.", "RPBE stresses of the perfect crystal, for its lattice, in the DFT code (1 atoms): 4 s on 16 vCPUs (AMD EPYC).", "RPBE single point, with a search for lower electronic states, in the DFT code (128 atoms): 21 s on one H200.", "RPBE single point, with a search for lower electronic states, in the DFT code, 3 runs (128 to 160 atoms): 17 to 40 s each on one H100.", "PBEsol single point, with a search for lower electronic states, in the DFT code, 3 runs (160 atoms): 573 to 886 s each on 16 vCPUs (AMD EPYC, Intel Xeon).", "RPBE single point, with a search for lower electronic states, in the DFT code, 3 runs (160 atoms): 528 to 1,181 s each on 16 vCPUs (Intel Xeon, Intel Xeon 6975P-C).", "r²SCAN relaxation (160 atoms): 354 s on 16 vCPUs (AMD EPYC).", "r²SCAN relaxation, 5 runs (160 atoms): 18 to 23 s each on one H100.", "r²SCAN single point, with a search for lower electronic states, in the DFT code, 3 runs (160 atoms): 72 to 83 s each on one H100."]}